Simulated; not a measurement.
{"formula": "K2RaBr6", "space_group": "P-1", "property": "orbital make-up of the electronic states", "method": {"name": "r²SCAN+rVV10, with Löwdin's projections of the states", "program": "our DFT code", "known_error": "In our tests on 61 crystals, our DFT code and VASP agreed within 0.05 eV on a centre and 1 point on a share nine times in ten, but another choice of orbitals often changes a share by 10 to 60% of itself, and typically moves a centre by 0.1 eV, or by 0.3 for an early metal's d and 0.7 for a metal's p."}, "notes": ["Our DFT code projects the states on free atoms' orbitals, made orthogonal by Löwdin's method, and our own script averages over energy, so counts and shares are approximate.", "A shell's centre is the mean energy of the middle 80% of its filled states, over all its element's atoms, and its marks are the means around their 10% and 90% points. Its count includes its share of the bonds, so a formally empty shell has one too.", "Energies are from the valence-band top, and states are counted down to −17 eV. A shell may have gaps between its marks, so its centre is a mean and needn't be a level. Weight in a distant band can pull a mark far out, and the centre too.", "The shares of the highest filled and the lowest empty state are means over any states that are degenerate with them. Those within 0.3 eV can differ, since a flatter band nearby can outweigh that state.", "The rest of the states lies in shells that aren't named, such as most elements' outer s, or in no orbital, as between the atoms. Most metals' empty p shells aren't projected on, so their neighbours' counts and shares take in part of that weight.", "The empty d shell of Ra is projected on for the shares, and not for the counts.", "The d shell of Ra is wide enough to take in part of the neighbours' states, so its weight in the filled states can be too high.", "These states are calculated without spin–orbit coupling, which would split Br 4p.", "The remaining notes are on the crystal's structure and ground state.", "Nearly all the compounds of Ra from which the hull is built are copies of like elements' compounds, so a missing competing phase is likelier than usual.", "The gap of a halide in r²SCAN+rVV10 is typically 25 to 35% too narrow, by our tests."], "values": {"filled_shells": {"K 3p": {"electrons_per_atom": 6.0, "centre_eV": -12.04, "lower_mark_eV": -12.1, "upper_mark_eV": -12.0}, "Br 4p": {"electrons_per_atom": 5.5, "centre_eV": -1.3, "lower_mark_eV": -3.3, "upper_mark_eV": -0.4}}, "shares_within_0.3_eV_of_the_valence_band_top_percent": {"Br 4p": 98, "the rest": 2}, "shares_within_0.3_eV_of_the_conduction_band_bottom_percent": {"Br 4p": 95, "the rest": 5}, "shares_of_the_highest_filled_state_percent": {"Br 4p": 99, "the rest": 1}, "shares_of_the_lowest_empty_state_percent": {"Br 4p": 93, "the rest": 7}}, "structure": {"cell": {"a": 4.745, "b": 8.093, "c": 8.912, "alpha": 69.95, "beta": 82.84, "gamma": 75.86}, "sites": [["K", "2i", 0.2306, 0.6101, 0.7108], ["Ra", "1a", 0, 0, 0], ["Br", "2i", 0.1642, 0.66, 0.3269], ["Br", "2i", 0.304, 0.1009, 0.5504], ["Br", "2i", 0.358, 0.2631, 0.0716]], "relaxed_in": "r²SCAN+rVV10", "starting_structure": "a guess, made by putting other elements into another crystal's structure, with its cell estimated from like compounds, by learned potentials and a fit to DFT's volumes"}, "ground_state": {"method": "r²SCAN+rVV10", "program": "our DFT code", "energy_above_hull_meV_per_atom": 48, "magnetic_order": "none"}, "notes_on_the_results": {"notes": ["The highest energy at which K 3p holds most of the states is −11.91 eV, and the next band begins 1.90 eV above that."]}, "run_times": {"this_property": ["Our DFT code, r²SCAN+rVV10 single point with density of states, 2 runs (9 atoms, 72 k-points, 672-point k-mesh for the density of states): 44 to 67 s each on 16 vCPUs (Intel Xeon).", "Of these, the runs added for the analysis of the shells (methods run: r²SCAN+rVV10) used 18 vCPU-minutes.", "Of these, the runs added for the analysis of the band edges (methods run: r²SCAN+rVV10) used 12 vCPU-minutes.", "A calculation may also rest on runs that weren't added for it."]}}